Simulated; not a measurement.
{"formula": "FrCuAu2S2", "space_group": "C2/m", "property": "band gap", "method": {"name": "HSE06, without phonons or spin–orbit coupling, but for the values that name the coupling", "program": "dft", "known_error": "In our tests on 80 compounds of Cu or Ag, HSE06 missed the measured gap by 0.35 eV on average, and was usually too narrow."}, "notes": ["The change that spin–orbit coupling makes to the gap is from HSE06 made self-consistent with it.", "Coordinates of k are in the reciprocal axes of the conventional cell.", "The remaining notes are on the crystal's structure and ground state.", "Nearly all the compounds of Fr from which the hull is built are copies of like elements' compounds, so a missing competing phase is likelier than usual."], "structure": {"cell": {"a": 9.546, "b": 6.3, "c": 5.6, "beta": 92.25}, "sites": [["Fr", "2a", 0, 0, 0], ["Cu", "2d", 0, 0.5, 0.5], ["Au", "4f", 0.25, 0.25, 0.5], ["S", "4i", 0.3446, 0, 0.7686]], "relaxed_in": "r²SCAN+rVV10", "starting_structure": "a guess, made by putting other elements into another crystal's structure, with its cell estimated from like compounds, by learned potentials and a fit to DFT's volumes"}, "values": {"band_gap_eV": 2.09, "gap_type": "indirect", "valence_top_at": "zone-boundary point k = (0, 0, 0.5)", "conduction_bottom_at": "zone-boundary point k = (1, 0, 0)", "least_direct_gap_eV": 2.6, "least_direct_gap_at": "zone-boundary point k = (0, 0, 0.5)", "band_gap_with_spin_orbit_eV": 1.99, "least_direct_gap_with_spin_orbit_eV": 2.48}, "ground_state": {"method": "r²SCAN+rVV10", "program": "dft", "energy_above_hull_meV_per_atom": 8, "band_gap_eV": 1.44, "band_gap_with_spin_orbit_eV": 1.35, "magnetic_order": "none"}, "run_times": {"this_property": ["HSE06 single point with band energies, 2 runs (6 atoms): 8 s (3×3×3 k-mesh, bands at 2 k-points) and 12 s (90 k-points, bands at 4 k-points) on 16 vCPUs.", "HSE06+SOC single point with band energies (6 atoms, 3×3×3 k-mesh, bands at 2 k-points): 3.9 min on 32 vCPUs (Intel Xeon).", "Together these used 2.2 vCPU-hours."]}}